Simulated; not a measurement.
{"series": "Reactions at a model of a silanol on nitride (silicon nitride, as Si(OH)(NH2)3), at its H–OSi(NH2)3: oxidative addition", "what_changes": "the molecule", "about": "These values are gathered from the members' own records, and the series may have further members that aren't given here. A pair of members is compared in the methods that have both. The methods disagree on it if two put it in opposite orders, each by more than any stated margin, and it's otherwise too close to tell if one is within that margin. Signs are counted likewise. A percentage is null where the mean size is within the margin. Agreement between methods doesn't show that they're right.", "quantities": [{"quantity": "the reaction's enthalpy at 298 K, in kJ/mol", "methods_and_checks": ["Single points in def2-TZVPD in PySCF, on ωB97X-D3(BJ) structures (or in a few cases ωB97X-V's) that the learned potential OrbMol-v2 proposed, with harmonic thermal terms. Each is one reaction of free molecules in the gas, which was listed by rule, and the pair may react faster in another way. Against measurements on small molecules, ωB97M-V missed three of our five marks. Its reaction enthalpies are off by 7 kJ/mol on average (8%) in 27 cases with no transition metal, which passed, and by 20 (24%) in 14 with one, which missed. Its 16 rates of abstraction are off threefold on average, which passed. Its 12 other rates are off twentyfold, and their changes between like cases by 106%, which missed. The worst are its only two of transition metals: Ti(NMe2)4 with NH3 is ten million times too slow, for no known reason, and Fe(CO)4 with H2, which changes spin, 20,000 times too fast. Its 20 activation energies are off by 7 kJ/mol (42%), which missed. In that order CCSD(T), which lacks that Ti case, is off by 6%, 16%, elevenfold, eightfold and 21%. Four more cases have no calculated rate. Nearly all the rates are of silanes and germanes, and none is of Mo, W, Ru, Rh or Ir, nor of an exchange between centres, a silylation, an addition to an oxo or a transfer of O. The second reactant is a small molecule that stands for one site of a surface, and its other groups only cap the bonds that would go on into the solid. It's free in the gas, so it lacks the solid's stiffness, crowding and neighbouring sites, and a cap that bends round and binds can set a value or a trend. Each molecule is taken as a monomer, though some dimerise, as many of Al's do. No site's model was checked against a measurement on a surface. So a small difference between two sites may be chance."], "members": [{"member": "CoCp(CO) + Si(OH)(NH2)3 → CoH(OSi(NH2)3)Cp(CO) (Cp is cyclopentadienyl, C5H5) (CoCp(CO) as a triplet)", "note": "CoCp(CO) is a fragment of the precursor CoCp(CO)2, and the cost of making it is left out. Its own record has doubts.", "ωB97M-V": 37.5, "PW6B95-D3(BJ)": 48.5, "PBE0-D3(BJ)": 51.1, "r²SCAN-D4": -8.1}, {"member": "Mo(CO)5 + Si(OH)(NH2)3 → MoH(OSi(NH2)3)(CO)5", "note": "Mo(CO)5 is a fragment of the precursor Mo(CO)6, and the cost of making it is left out. Its own record has doubts.", "ωB97M-V": -15.3, "PW6B95-D3(BJ)": 7.1, "PBE0-D3(BJ)": 11.1, "r²SCAN-D4": 3.0}, {"member": "Mo(MeCp)(CO)(NO) + Si(OH)(NH2)3 → MoH(OSi(NH2)3)(MeCp)(CO)(NO) (MeCp is methylcyclopentadienyl, C6H7)", "note": "Mo(MeCp)(CO)(NO) is a fragment of the precursor Mo(MeCp)(CO)2(NO), and the cost of making it is left out. Its own record has doubts.", "ωB97M-V": -111.1, "PW6B95-D3(BJ)": -102.7, "PBE0-D3(BJ)": -103.2, "r²SCAN-D4": -120.2}, {"member": "Mo(cyclo[CH2CHCHCHCHCHCH])(CO)2 + Si(OH)(NH2)3 → MoH(cyclo[CH2CHCHCHCHCHCH])(OSi(NH2)3)(CO)2", "note": "Mo(cyclo[CH2CHCHCHCHCHCH])(CO)2 is a fragment of the precursor Mo(cyclo[CH2CHCHCHCHCHCH])(CO)3, and the cost of making it is left out. Its own record has doubts.", "ωB97M-V": -68.0, "PW6B95-D3(BJ)": -52.4, "PBE0-D3(BJ)": -46.5, "r²SCAN-D4": -58.2}, {"member": "MoCp2 + Si(OH)(NH2)3 → MoH(OSi(NH2)3)Cp2 (Cp is cyclopentadienyl, C5H5) (MoCp2 as a triplet)", "note": "MoCp2 is a fragment of the precursor MoH2Cp2, and the cost of making it is left out. Its own record has doubts.", "ωB97M-V": -85.3, "PW6B95-D3(BJ)": -98.2, "PBE0-D3(BJ)": -87.1, "r²SCAN-D4": -109.1}, {"member": "Ru(C2H5)Cp(CO) + Si(OH)(NH2)3 → RuH(OSi(NH2)3)(C2H5)Cp(CO) (Cp is cyclopentadienyl, C5H5)", "note": "Ru(C2H5)Cp(CO) is a fragment of the precursor Ru(C2H5)Cp(CO)2, and the cost of making it is left out. Its own record has doubts.", "ωB97M-V": 51.5, "PW6B95-D3(BJ)": 54.7, "PBE0-D3(BJ)": 52.1, "r²SCAN-D4": 28.0}, {"member": "Ru(C6H6) + Si(OH)(NH2)3 → RuH(OSi(NH2)3)(C6H6) (C6H6 is benzene, C6H6) (Ru(C6H6) as a triplet)", "note": "Ru(C6H6) is a fragment of the precursor Ru(C6H6)(chd), and the cost of making it is left out. In the product the new group has bent back and binds the metal again (Ru–N 2.14 Å, order 0.49), which lowers its enthalpy and entropy. A surface may not allow that, unless it's by a neighbouring group of the site itself. Its own record has other doubts.", "ωB97M-V": -216.9, "PW6B95-D3(BJ)": -217.7, "PBE0-D3(BJ)": -217.7, "r²SCAN-D4": -253.0}, {"member": "Ru(chd)(CO)2 + Si(OH)(NH2)3 → RuH(OSi(NH2)3)(chd)(CO)2 (chd is 1,3-cyclohexadiene, C6H8)", "note": "Ru(chd)(CO)2 is a fragment of the precursor Ru(chd)(CO)3, and the cost of making it is left out. In the product the new group has bent back and binds the metal again (Ru–N 2.17 Å, order 0.43), which lowers its enthalpy and entropy. A surface may not allow that, unless it's by a neighbouring group of the site itself. Its own record has other doubts.", "ωB97M-V": -67.4, "PW6B95-D3(BJ)": -54.3, "PBE0-D3(BJ)": -52.4, "r²SCAN-D4": -69.4}, {"member": "Ru(cymene) + Si(OH)(NH2)3 → RuH(OSi(NH2)3)(cymene) (cymene is p-cymene, C10H14) (Ru(cymene) as a triplet)", "note": "Ru(cymene) is a fragment of the precursor Ru(cymene)(chd), and the cost of making it is left out. In the product the new group has bent back and binds the metal again (Ru–N 2.15 Å, order 0.48), which lowers its enthalpy and entropy. A surface may not allow that, unless it's by a neighbouring group of the site itself. Its own record has other doubts.", "ωB97M-V": -235.5, "PW6B95-D3(BJ)": -235.2, "PBE0-D3(BJ)": -233.9, "r²SCAN-D4": -266.7}, {"member": "Ru(dmbd)(CO)2 + Si(OH)(NH2)3 → RuH(OSi(NH2)3)(dmbd)(CO)2 (dmbd is 2,3-dimethylbutadiene, C6H10)", "note": "Ru(dmbd)(CO)2 is a fragment of the precursor Ru(dmbd)(CO)3, and the cost of making it is left out. In the product the new group has bent back and binds the metal again (Ru–N 2.17 Å, order 0.44), which lowers its enthalpy and entropy. A surface may not allow that, unless it's by a neighbouring group of the site itself. Its own record has other doubts.", "ωB97M-V": -67.6, "PW6B95-D3(BJ)": -59.2, "PBE0-D3(BJ)": -52.6, "r²SCAN-D4": -72.2}, {"member": "Ru(tmm)(CO)2 + Si(OH)(NH2)3 → RuH(OSi(NH2)3)(tmm)(CO)2 (tmm is trimethylenemethane, C4H6)", "note": "Ru(tmm)(CO)2 is a fragment of the precursor Ru(tmm)(CO)3, and the cost of making it is left out. The pair has a bound form at -129 kJ/mol in ωB97M-V, far under both the free reactants and the products. Unless only a cap holds that, the molecule may stay on the site instead, or react in another way. In the product the new H bridges the metal and a ligand's carbon (C–H 1.46 Å, order 0.39), so it's no plain hydride. Its own record has other doubts.", "ωB97M-V": 65.9, "PW6B95-D3(BJ)": 68.3, "PBE0-D3(BJ)": 60.3, "r²SCAN-D4": 39.2}], "agreement": {"margin": 4.0, "all methods": {"on_each_member's_sign": {"agree": 9, "disagree": 2}, "on_each_pair's_order": {"agree": 50, "disagree": 1, "too_close_to_tell": 4}}, "PW6B95-D3(BJ) against ωB97M-V": {"on_each_member's_sign": {"agree": 10, "disagree": 1}, "on_each_pair's_order": {"agree": 52, "disagree": 0, "too_close_to_tell": 3}, "mean_difference": 6.46, "mean_absolute_difference_as_percent_of_the_mean_size": 9.6, "mean_absolute_difference_in_changes_between_members_as_percent_of_their_mean_size": 9.6}, "PBE0-D3(BJ) against ωB97M-V": {"on_each_member's_sign": {"agree": 10, "disagree": 1}, "on_each_pair's_order": {"agree": 51, "disagree": 0, "too_close_to_tell": 4}, "mean_difference": 8.49, "mean_absolute_difference_as_percent_of_the_mean_size": 10.7, "mean_absolute_difference_in_changes_between_members_as_percent_of_their_mean_size": 10.8}, "r²SCAN-D4 against ωB97M-V": {"on_each_member's_sign": {"agree": 9, "disagree": 1, "too_close_to_tell": 1}, "on_each_pair's_order": {"agree": 51, "disagree": 1, "too_close_to_tell": 3}, "mean_difference": -15.9, "mean_absolute_difference_as_percent_of_the_mean_size": 22.6, "mean_absolute_difference_in_changes_between_members_as_percent_of_their_mean_size": 20.5}}}, {"quantity": "the enthalpy of the fastest path's highest saddle over the free reactants at 298 K, in kJ/mol", "methods_and_checks": ["Single points in def2-TZVPD in PySCF, on ωB97X-D3(BJ) structures (or in a few cases ωB97X-V's) that the learned potential OrbMol-v2 proposed, with harmonic thermal terms. Each is one reaction of free molecules in the gas, which was listed by rule, and the pair may react faster in another way. Against measurements on small molecules, ωB97M-V missed three of our five marks. Its reaction enthalpies are off by 7 kJ/mol on average (8%) in 27 cases with no transition metal, which passed, and by 20 (24%) in 14 with one, which missed. Its 16 rates of abstraction are off threefold on average, which passed. Its 12 other rates are off twentyfold, and their changes between like cases by 106%, which missed. The worst are its only two of transition metals: Ti(NMe2)4 with NH3 is ten million times too slow, for no known reason, and Fe(CO)4 with H2, which changes spin, 20,000 times too fast. Its 20 activation energies are off by 7 kJ/mol (42%), which missed. In that order CCSD(T), which lacks that Ti case, is off by 6%, 16%, elevenfold, eightfold and 21%. Four more cases have no calculated rate. Nearly all the rates are of silanes and germanes, and none is of Mo, W, Ru, Rh or Ir, nor of an exchange between centres, a silylation, an addition to an oxo or a transfer of O. The second reactant is a small molecule that stands for one site of a surface, and its other groups only cap the bonds that would go on into the solid. It's free in the gas, so it lacks the solid's stiffness, crowding and neighbouring sites, and a cap that bends round and binds can set a value or a trend. Each molecule is taken as a monomer, though some dimerise, as many of Al's do. No site's model was checked against a measurement on a surface. So a small difference between two sites may be chance."], "members": [{"member": "CoCp(CO) + Si(OH)(NH2)3 → CoH(OSi(NH2)3)Cp(CO) (Cp is cyclopentadienyl, C5H5) (CoCp(CO) as a triplet)", "note": "CoCp(CO) is a fragment of the precursor CoCp(CO)2, and the cost of making it is left out. Its own record has doubts.", "ωB97M-V": 97.1, "PW6B95-D3(BJ)": 101.8, "PBE0-D3(BJ)": 101.2, "r²SCAN-D4": 40.4}, {"member": "Mo(CO)5 + Si(OH)(NH2)3 → MoH(OSi(NH2)3)(CO)5", "note": "Mo(CO)5 is a fragment of the precursor Mo(CO)6, and the cost of making it is left out. Its own record has doubts.", "ωB97M-V": 76.6, "PW6B95-D3(BJ)": 85.1, "PBE0-D3(BJ)": 83.4, "r²SCAN-D4": 70.0}, {"member": "Mo(MeCp)(CO)(NO) + Si(OH)(NH2)3 → MoH(OSi(NH2)3)(MeCp)(CO)(NO) (MeCp is methylcyclopentadienyl, C6H7)", "note": "Mo(MeCp)(CO)(NO) is a fragment of the precursor Mo(MeCp)(CO)2(NO), and the cost of making it is left out. Its own record has doubts.", "ωB97M-V": -17.0, "PW6B95-D3(BJ)": -20.7, "PBE0-D3(BJ)": -30.5, "r²SCAN-D4": -46.0}, {"member": "Mo(cyclo[CH2CHCHCHCHCHCH])(CO)2 + Si(OH)(NH2)3 → MoH(cyclo[CH2CHCHCHCHCHCH])(OSi(NH2)3)(CO)2", "note": "Mo(cyclo[CH2CHCHCHCHCHCH])(CO)2 is a fragment of the precursor Mo(cyclo[CH2CHCHCHCHCHCH])(CO)3, and the cost of making it is left out. Its own record has doubts.", "ωB97M-V": 7.0, "PW6B95-D3(BJ)": 8.0, "PBE0-D3(BJ)": -0.7, "r²SCAN-D4": -17.4}, {"member": "MoCp2 + Si(OH)(NH2)3 → MoH(OSi(NH2)3)Cp2 (Cp is cyclopentadienyl, C5H5) (MoCp2 as a triplet)", "note": "MoCp2 is a fragment of the precursor MoH2Cp2, and the cost of making it is left out. Its own record has doubts.", "ωB97M-V": 41.1, "PW6B95-D3(BJ)": 25.3, "PBE0-D3(BJ)": 32.5, "r²SCAN-D4": 16.2}, {"member": "Ru(C2H5)Cp(CO) + Si(OH)(NH2)3 → RuH(OSi(NH2)3)(C2H5)Cp(CO) (Cp is cyclopentadienyl, C5H5)", "note": "Ru(C2H5)Cp(CO) is a fragment of the precursor Ru(C2H5)Cp(CO)2, and the cost of making it is left out. Its own record has doubts.", "ωB97M-V": 86.4, "PW6B95-D3(BJ)": 87.7, "PBE0-D3(BJ)": 83.2, "r²SCAN-D4": 61.4}, {"member": "Ru(C6H6) + Si(OH)(NH2)3 → RuH(OSi(NH2)3)(C6H6) (C6H6 is benzene, C6H6) (Ru(C6H6) as a triplet)", "note": "Ru(C6H6) is a fragment of the precursor Ru(C6H6)(chd), and the cost of making it is left out. The highest saddle is also held by another of the model's groups (Ru–N 2.19 Å, order 0.42). Unless that is a neighbouring group of the site itself, a surface may not offer it, so the saddle may lie too low. Its own record has other doubts.", "ωB97M-V": -67.0, "PW6B95-D3(BJ)": -72.1, "PBE0-D3(BJ)": -73.1, "r²SCAN-D4": -99.0}, {"member": "Ru(chd)(CO)2 + Si(OH)(NH2)3 → RuH(OSi(NH2)3)(chd)(CO)2 (chd is 1,3-cyclohexadiene, C6H8)", "note": "Ru(chd)(CO)2 is a fragment of the precursor Ru(chd)(CO)3, and the cost of making it is left out. Its own record has doubts.", "ωB97M-V": 75.9, "PW6B95-D3(BJ)": 89.1, "PBE0-D3(BJ)": 84.4, "r²SCAN-D4": 70.4}, {"member": "Ru(cymene) + Si(OH)(NH2)3 → RuH(OSi(NH2)3)(cymene) (cymene is p-cymene, C10H14) (Ru(cymene) as a triplet)", "note": "Ru(cymene) is a fragment of the precursor Ru(cymene)(chd), and the cost of making it is left out. The highest saddle is also held by another of the model's groups (Ru–N 2.20 Å, order 0.40). Unless that is a neighbouring group of the site itself, a surface may not offer it, so the saddle may lie too low. Its own record has other doubts.", "ωB97M-V": -79.9, "PW6B95-D3(BJ)": -85.2, "PBE0-D3(BJ)": -84.6, "r²SCAN-D4": -108.3}, {"member": "Ru(dmbd)(CO)2 + Si(OH)(NH2)3 → RuH(OSi(NH2)3)(dmbd)(CO)2 (dmbd is 2,3-dimethylbutadiene, C6H10)", "note": "Ru(dmbd)(CO)2 is a fragment of the precursor Ru(dmbd)(CO)3, and the cost of making it is left out. Its own record has doubts.", "ωB97M-V": 73.0, "PW6B95-D3(BJ)": 85.0, "PBE0-D3(BJ)": 82.7, "r²SCAN-D4": 71.6}, {"member": "Ru(tmm)(CO)2 + Si(OH)(NH2)3 → RuH(OSi(NH2)3)(tmm)(CO)2 (tmm is trimethylenemethane, C4H6)", "note": "Ru(tmm)(CO)2 is a fragment of the precursor Ru(tmm)(CO)3, and the cost of making it is left out. Its own record has doubts.", "ωB97M-V": 85.9, "PW6B95-D3(BJ)": 91.6, "PBE0-D3(BJ)": 83.1, "r²SCAN-D4": 63.2}], "agreement": {"margin": 4.0, "all methods": {"on_each_member's_sign": {"agree": 10, "disagree": 1}, "on_each_pair's_order": {"agree": 40, "disagree": 11, "too_close_to_tell": 4}}, "PW6B95-D3(BJ) against ωB97M-V": {"on_each_member's_sign": {"agree": 11, "disagree": 0}, "on_each_pair's_order": {"agree": 47, "disagree": 0, "too_close_to_tell": 8}, "mean_difference": 1.5, "mean_absolute_difference_as_percent_of_the_mean_size": 10.8, "mean_absolute_difference_in_changes_between_members_as_percent_of_their_mean_size": 14.0}, "PBE0-D3(BJ) against ωB97M-V": {"on_each_member's_sign": {"agree": 10, "disagree": 0, "too_close_to_tell": 1}, "on_each_pair's_order": {"agree": 45, "disagree": 0, "too_close_to_tell": 10}, "mean_difference": -1.59, "mean_absolute_difference_as_percent_of_the_mean_size": 10.7, "mean_absolute_difference_in_changes_between_members_as_percent_of_their_mean_size": 12.6}, "r²SCAN-D4 against ωB97M-V": {"on_each_member's_sign": {"agree": 10, "disagree": 1}, "on_each_pair's_order": {"agree": 40, "disagree": 11, "too_close_to_tell": 4}, "mean_difference": -23.3, "mean_absolute_difference_as_percent_of_the_mean_size": 36.3, "mean_absolute_difference_in_changes_between_members_as_percent_of_their_mean_size": 23.3}}}]}